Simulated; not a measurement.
{"material": "P6₃/mcm Hf₅Ge₃(10-10) on F-43m GaAs(110)", "family": "metals on semiconductors and insulators", "design": {"substrate": "GaAs", "film": "Hf5Ge3", "fit": 1}, "method": "One abrupt interface between two stoichiometric slabs in vacuum, at 0 K, with the film strained to the substrate. Indices are on the axes of each space group's standard setting. Each crystal was relaxed beforehand in r²SCAN+rVV10 in VASP. The learned potential PET-MAD ranked its faces and endings, and with D3 chose the arrangement, and but for magnetic metals and some other magnets set the film's thinning and inner displacements and each slab's far face, which DFT holds as they are. r²SCAN+rVV10 in our DFT code (PAW, 480 eV, dipole correction) relaxed up to 6 Å on each side of the interface, and the same atoms of each slab alone, for up to three pairs of endings. The values are those of the pair with the highest work of separation less the cost of its two cuts, which is the potential's less what the bare slabs gain in DFT. Band edges are those of the unstrained bulk crystals in HSE06, plus any spin–orbit shift from r²SCAN in VASP, lined up by the atoms' potentials in each slab's middle, and followed to the interface along any field there.", "check_against_measurements": {"summary": "The barriers were compared with published measurements on 249 pairs, whatever face was measured and with a pair's two barriers related by its measured gap, and were 0.45 eV off for electrons and 0.53 for holes (root mean square), with the largest misses on wide gaps. Their differences between two substrates under one metal beat predicting none, though for electrons only narrowly without the gaps of over 5 eV, but those between two metals on one substrate didn't: they were 0.44 eV off against 0.38, though 70% of those measured at 0.2 eV or more had the right sign. The works were compared with those of 62 pairs, mostly from liquid drops on ceramics or glass and then raised by 28% (the median by which the solid metals' calculated surface energies exceed their liquids' measured surface tensions), and were 0.76 J/m² too high on average, most of all on nitrides, SiC and diamond, and their differences were worse than predicting none (1.04 against 0.54 J/m²). The dipole is unchecked. Where two metals' barriers were calculated to differ by 0.65 eV or more, the measured difference was typically a third of that, so a ranking of metals is the calculation's, and may not hold in real contacts. The 25 electron barriers that were calculated at 0.6 eV or less, with 1.5 eV or more for holes, were 0.5 eV too low on average. About a fifth of the library was added after this comparison: most of its magnets, ordered alloys and semimetals, every crystal of over 24 atoms, and those with Pr, Nd or a noble gas. Eleven electron barriers with those metals, seven of them Cr's, were then 0.77 eV off, or 0.43 without Cr on BN, which was 2.2 eV too low. Three more were stopped unfinished.", "properties": {"electron barrier": {"bar": "missed, with an error in a change of substrate of 0.63 eV, against a bar of 0.40 and 1.31 for predicting no change", "least_change_taken_as_resolved": "0.65 eV"}, "hole barrier": {"bar": "missed, with an error in a change of substrate of 0.80 eV, against a bar of 0.40 and 1.71 for predicting no change", "least_change_taken_as_resolved": "0.8 eV"}}, "failed": {"a barrier's change between two metals on one substrate": "an error of 0.44 eV, against a bar of 0.40 and 0.38 for predicting no change", "work of separation": "an error in a change of 1.04 J/m², against a bar of 0.45 and 0.54 for predicting no change"}}, "known_limit": "Against measurements of liquid metals on crystals with a gap, this method's works of separation did worse than predicting no change. They are those of ideal, clean faces, and can be many times the measured ones, above all on diamond, SiC and nitrides. Our DFT code often warns that a k-mesh, which is shifted off Γ, lacks the crystal's symmetry. For 107 bulk crystals with that warning, the HSE06 gaps were within 0.1 eV of VASP's. Its effect on the slabs is untested.", "warnings": ["Nothing tests how far the two crystals would react in time, or whether this interface could be grown. Other faces, endings or oxygen contents can give very different values."], "substrate": {"formula": "GaAs", "space_group": "F-43m", "lattice_lengths_A": [5.65, 5.65, 5.65], "face": "(110)", "cells_in_the_ending": 1, "outer_planes_before_relaxing": "GaAs, GaAs at 2.0 Å", "on_the_relaxed_bare_face": "each element's outermost atom lies at a depth of 0.0 Å for As and 0.7 Å for Ga", "hse06_gap_eV": 1.31, "r2scan_rvv10_gap_without_spin_orbit_coupling_eV": 1.02, "spin_orbit_coupling_included": true, "bare_ionisation_energy_eV": 5.17, "bare_electron_affinity_eV": 3.86}, "film": {"formula": "Hf5Ge3", "space_group": "P6_3/mcm", "lattice_lengths_A": [7.929, 7.929, 5.502], "face": "(10-10)", "cells_in_the_ending": 1, "outer_planes_before_relaxing": "Hf₂, Hf₂ at 0.6 Å, Ge₂ at 0.9 Å, Ge₂ at 2.5 Å", "on_the_relaxed_bare_face": "each element's outermost atom lies at a depth of 0.0 Å for Hf and 0.3 Å for Ge", "note": "The lattice lengths are the unstrained crystal's, and the bare levels the strained film's.", "bare_work_function_eV": 3.71}, "fit": "1 cell of Hf₅Ge₃(10-10) on 2 of GaAs(110), with [0001] along [001], in 45.1 Å² and 80 atoms; the film is strained by +2.7% and +0.8% in the plane and −0.8% along its normal", "values": {"electron_barrier_eV": 0.56, "hole_barrier_eV": 0.75, "work_of_separation_J_per_m2": 2.53, "shortest_distance_across_A": 2.62, "interface_dipole_eV": -0.71}, "standard_errors": {}, "definitions": {"electron_barrier_eV": "The substrate's conduction edge less the Fermi level.", "hole_barrier_eV": "The Fermi level less the substrate's valence edge.", "work_of_separation_J_per_m2": "The energy to part the interface into two relaxed slabs, with the film still strained.", "shortest_distance_across_A": "The shortest distance between an atom of the substrate and one of the film.", "interface_dipole_eV": "How far joining raises the film's levels against the substrate's, from where a common vacuum level puts them."}, "search": ["the learned potential PET-MAD, with D3's dispersion, relaxed 30 placings of 3 pairs of endings, and has a work of separation of 2.48 J/m² for this one", "GaAs ends, before relaxing and in one cell of its face, in GaAs, GaAs at 2.0 Å", "Hf₅Ge₃ ends, before relaxing and in one cell of its face, in Hf₂, Hf₂ at 0.6 Å, Ge₂ at 0.9 Å, Ge₂ at 2.5 Å"], "other_endings": ["in the same DFT with Hf₅Ge₃ ending in Ge₂, Hf₂ at 0.4 Å, Hf₂ at 0.9 Å, Hf₂Ge₂ at 2.7 Å, which ranks 0.91 J/m² behind: electron barrier 0.72 eV, hole barrier 0.59 eV, dipole −0.08 eV and work of separation 1.60 J/m², with a bare work function of 4.50 eV for Hf₅Ge₃ and Ge–Ga nearest across (its joined cell's furthest atom, of Ga, moved 0.37 Å)", "in the same DFT with Hf₅Ge₃ ending in Hf₂Ge₂, Hf₂ at 1.7 Å, Hf₂ at 2.3 Å, Ge₂ at 2.7 Å, which ranks 0.99 J/m² behind: electron barrier 0.89 eV, hole barrier 0.42 eV, dipole −0.93 eV and work of separation 1.55 J/m², with a bare work function of 3.82 eV for Hf₅Ge₃ and Ge–Ga nearest across (its joined cell's furthest atom, of Ga, moved 0.92 Å)"], "bonding": "shortest distance across 2.62 Å (Hf–As, the film's atom first); contacts within 1.17 times their covalent radii and 0.7 Å of both atoms' shortest: Hf–As 11.1 per nm² at 2.62–2.89 Å, Hf–Ga 11.1 per nm² at 2.77–3.00 Å", "structure": {"cell_A": [[0.0, 5.65, 0.0], [-7.99, 0.0, 0.0], [0.0, 0.0, 50.4]], "symbols": "Ga As Ga As Ga As Ga As Ga As Ga As Ga As Ga As Ga As Ga As Ga As Ga As Ga As Ga As Ga As Ga As Ga As Ga As Ga As Ga As Ga As Ga As Ga As Ga As Hf Hf Ge Ge Hf Hf Hf Hf Ge Ge Ge Ge Hf Hf Hf Hf Hf Hf Ge Ge Hf Hf Hf Hf Ge Ge Ge Ge Hf Hf Hf Hf", "substrate_atoms": 48, "positions_from_the_learned_potential_A": [[-2.0, 2.42, 7.8], [-4.0, 1.23, 7.14], [-4.0, 0.01, 9.29], [-2.0, 4.25, 9.39], [-2.0, 2.81, 11.39], [-4.0, 1.39, 11.35], [-3.99, 0.0, 13.37], [-2.0, 4.24, 13.37], [-2.0, 2.82, 15.37], [-3.99, 1.41, 15.37], [-3.99, 0.0, 17.36], [-2.0, 4.24, 17.36], [-2.0, 2.82, 19.36], [-3.99, 1.41, 19.36], [-3.99, 0.0, 21.36], [-2.0, 4.24, 21.36], [-2.0, 2.82, 23.36], [-3.99, 1.41, 23.36], [-4.0, 0.03, 25.35], [-2.02, 4.25, 25.38], [-2.04, 2.78, 27.33], [-4.01, 1.34, 27.41], [-3.72, 5.62, 29.47], [-1.96, 3.46, 29.66], [-6.0, 2.42, 7.8], [-0.01, 1.23, 7.14], [-0.0, 0.01, 9.29], [-6.0, 4.25, 9.39], [-5.99, 2.81, 11.39], [-0.0, 1.39, 11.35], [-7.99, 0.0, 13.37], [-5.99, 4.24, 13.37], [-5.99, 2.82, 15.37], [0.0, 1.41, 15.37], [0.0, 0.0, 17.36], [-5.99, 4.24, 17.36], [-5.99, 2.82, 19.36], [-7.99, 1.41, 19.36], [-7.99, 0.0, 21.36], [-5.99, 4.24, 21.36], [-5.99, 2.82, 23.36], [0.0, 1.41, 23.36], [-7.97, 5.6, 25.32], [-5.95, 4.24, 25.33], [-6.0, 2.88, 27.34], [-0.02, 1.46, 27.23], [-7.47, 0.96, 29.47], [-6.22, 4.38, 29.33], [-4.52, 3.12, 43.17], [-0.91, 0.3, 43.17], [-1.76, 3.11, 43.26], [-3.66, 0.29, 43.26], [-7.69, 3.12, 41.58], [-5.72, 0.29, 41.58], [-2.71, 4.53, 40.97], [-2.71, 1.7, 40.97], [-0.27, 0.29, 40.58], [-5.15, 3.12, 40.58], [-1.14, 3.12, 39.09], [-4.27, 0.29, 39.09], [-6.7, 4.53, 38.7], [-6.7, 1.71, 38.71], [-1.71, 0.3, 38.14], [-3.71, 3.11, 38.14], [-0.67, 3.14, 36.42], [-4.75, 0.28, 36.43], [-5.81, 3.11, 36.42], [-7.59, 0.31, 36.42], [-3.69, 3.12, 34.76], [-1.71, 0.31, 34.74], [-6.7, 4.53, 34.12], [-6.72, 1.7, 34.15], [-4.24, 0.32, 33.81], [-1.16, 3.12, 33.74], [-5.11, 3.09, 32.28], [-0.33, 0.31, 32.24], [-2.73, 4.56, 31.9], [-2.74, 1.73, 31.79], [-5.67, 0.26, 31.46], [-7.7, 3.11, 31.3]], "relaxed_positions_A": [[-2.0, 2.42, 7.8], [-4.0, 1.23, 7.14], [-4.0, 0.01, 9.29], [-2.0, 4.25, 9.39], [-2.0, 2.81, 11.39], [-4.0, 1.39, 11.35], [-3.99, 0.0, 13.37], [-2.0, 4.24, 13.37], [-2.0, 2.82, 15.37], [-3.99, 1.41, 15.37], [-3.99, 0.0, 17.36], [-2.0, 4.24, 17.36], [-2.0, 2.82, 19.36], [-3.99, 1.41, 19.36], [-3.99, 0.0, 21.36], [-2.0, 4.24, 21.36], [-2.0, 2.82, 23.36], [-3.99, 1.41, 23.36], [-3.99, 0.04, 25.36], [-2.02, 4.25, 25.38], [-2.04, 2.8, 27.35], [-4.0, 1.36, 27.42], [-3.76, 5.69, 29.52], [-1.87, 3.41, 29.72], [-6.0, 2.42, 7.8], [-0.01, 1.23, 7.14], [-0.0, 0.01, 9.29], [-6.0, 4.25, 9.39], [-5.99, 2.81, 11.39], [-0.0, 1.39, 11.35], [-7.99, 0.0, 13.37], [-5.99, 4.24, 13.37], [-5.99, 2.82, 15.37], [0.0, 1.41, 15.37], [0.0, 0.0, 17.36], [-5.99, 4.24, 17.36], [-5.99, 2.82, 19.36], [-7.99, 1.41, 19.36], [-7.99, 0.0, 21.36], [-5.99, 4.24, 21.36], [-5.99, 2.82, 23.36], [0.0, 1.41, 23.36], [-7.97, 5.6, 25.32], [-5.94, 4.25, 25.32], [-5.99, 2.9, 27.35], [-0.02, 1.48, 27.2], [-7.44, 1.01, 29.47], [-6.21, 4.43, 29.31], [-4.52, 3.1, 43.2], [-0.91, 0.27, 43.2], [-1.76, 3.09, 43.29], [-3.67, 0.27, 43.29], [-7.69, 3.09, 41.61], [-5.73, 0.27, 41.61], [-2.71, 4.51, 41.0], [-2.71, 1.68, 41.0], [-0.27, 0.27, 40.61], [-5.15, 3.1, 40.61], [-1.15, 3.1, 39.12], [-4.28, 0.27, 39.12], [-6.7, 4.51, 38.73], [-6.71, 1.68, 38.74], [-1.71, 0.28, 38.16], [-3.71, 3.09, 38.17], [-0.67, 3.11, 36.45], [-4.75, 0.25, 36.46], [-5.82, 3.08, 36.45], [-7.6, 0.29, 36.45], [-3.69, 3.09, 34.79], [-1.73, 0.27, 34.8], [-6.71, 4.51, 34.15], [-6.72, 1.69, 34.17], [-4.25, 0.3, 33.83], [-1.17, 3.1, 33.77], [-5.11, 3.06, 32.28], [-0.36, 0.31, 32.32], [-2.74, 4.54, 31.92], [-2.76, 1.72, 31.8], [-5.73, 0.22, 31.5], [-7.7, 3.06, 31.37]], "largest_force_eV_per_A": 0.028}, "run_times": ["structure search with the learned potential PET-MAD and D3 (80 atoms): 168 s on 16 vCPUs (AMD EPYC).", "r²SCAN+rVV10 potentials and edges of a bulk crystal in our DFT code (2 atoms): 9 s on 16 vCPUs (Intel Xeon).", "HSE06 band edges of a bulk crystal in our DFT code (2 atoms): 11 s on 16 vCPUs (Intel Xeon).", "r²SCAN+rVV10 relaxation of a slab in our DFT code, 7 runs (32 to 80 atoms): 42 to 812 s each on 16 vCPUs (Intel Xeon).", "r²SCAN+rVV10 single point of a slab in our DFT code, 7 runs (32 to 80 atoms): 66 to 577 s each on 16 vCPUs (Intel Xeon)."]}